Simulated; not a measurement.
{"property": "how strain changes a point defect's energies", "host": "In0.5Ga0.5As ordered in (001) planes", "formula": "InGaAs2", "defect": "S on a site of As paired with Zn on a site of Ga", "symbol": "S_As–Zn_Ga", "method": "Plane-wave PAW DFT, in a supercell of 256 sites with one k-point away from Γ, Gaussian smearing of 0.01 eV and no symmetry, at 0 K and without vibrations, dispersion or spin–orbit coupling. Each charge starts from its own lowest site, structure and spin, which a search of many sites, rebonded shapes and random moves had found in r²SCAN and HSE06, without strain and with an older build. HSE06 relaxed the atoms to 0.005 eV/Å without strain, and to 0.01 at each strain of the series. DD-r²SCAN and r²SCAN each moved the atoms again, without strain. Each method has its own lattice and elastic constants, and its cutoff's middle is 390 eV in HSE06, 450 eV in DD-r²SCAN and 450 eV in r²SCAN. DD-r²SCAN is a dielectric-dependent global hybrid on r²SCAN, whose 8.0% of exact exchange is the inverse of r²SCAN's optical permittivity. Each relaxed cell was searched for lower electronic states. A strained one starts from the unstrained structure and magnetic order, so another form may come lower under strain. Dipoles come from the stress less the perfect supercell's, averaged over the defect's own symmetry.", "known_error": "Against measurements, and as a share of their mean size, HSE06 missed the volumes of 12 dopants in Si, Ge, GaAs and diamond by 20% on average, the pressure shifts of 16 levels in Si, Ge, GaAs and InP by 19%, and the traceless dipoles of 6 defects in Si and diamond by 26%, with every clear sign right. Most of those levels' shifts are largely the band's own. No other host was checked, and so no oxide or nitride.", "definitions": "Strain and stress are positive in tension. The conventional cell's a lies along x and its b in the plane of x and y, and tensors are listed as xx, yy, zz, yz, xz and xy. The elastic dipole is minus the formation energy's slope in the strain, with the atoms' chemical potentials fixed. The relaxation volume is that energy's slope in the pressure, where 1 Å³ is 6.24 meV/GPa. It's the crystal's change of volume at a fixed number of sites. An atom's listed neighbours are only its nearest, and may leave out bonds that are over about a tenth longer. This ordered cell's [1 0 0] is zinc blende's [1 1 0]. Under biaxial strain the crystal is a film on the named plane with a free face, and under uniaxial stress a bar along the named direction with free sides, both by linear elasticity. Slopes are for the printed orientation under each equivalent plane or direction. The series takes at each sign the one that lowers the energy most, as if the defect could turn. The values hold only for the printed form and its copies under the host's symmetry. Any form on an unlike site or along an unlike bond wasn't strained, though it can lie close in energy and have slopes of the other sign.", "notes": [], "host_crystal": {"space_group": "P-4m2", "a_b_c_Å": {"HSE06": [4.16, 4.16, 5.926], "DD-r²SCAN": [4.144, 4.144, 5.91], "r²SCAN": [4.153, 4.153, 5.922]}, "volume_per_atom_Å3": {"HSE06": 25.64, "DD-r²SCAN": 25.38, "r²SCAN": 25.54}, "bulk_modulus_GPa": {"HSE06": 64, "DD-r²SCAN": 66, "r²SCAN": 64}, "elastic_constants_in_HSE06_GPa": {"C11": 119, "C12": 24, "C13": 47, "C33": 100, "C44": 47, "C66": 25}, "band_gap_eV": {"HSE06": 0.61, "DD-r²SCAN": 0.67, "r²SCAN": 0.3}, "gap_under_pressure_meV_per_GPa": {"HSE06": 103.9, "DD-r²SCAN": 99.5, "r²SCAN": 96.0}}, "states": [{"charge": 0, "net_spin_μB": 0, "structure_in_HSE06": {"point_group_within_0.04_Å": "m", "in_words": "One Zn has 3 As at 2.47 to 2.48 Å and 1 S at 2.60 Å, and lies on a site of Ga, which in the perfect crystal has 4 neighbours at a mean 2.49 Å. One S has 1 Ga at 2.45 Å, 1 Zn at 2.60 Å and 2 In at 2.61 Å, and lies on a site of As, which in the perfect crystal has 4 neighbours at a mean 2.56 Å.", "nearest_atoms_Å": ["Zn 1.09 0.00 0.70", "S -1.09 0.00 -0.71", "Ga -3.11 0.00 0.68", "As 1.05 -2.08 2.03", "As 3.15 0.00 -0.68", "As 1.05 2.08 2.03", "In -1.02 -2.08 -2.27", "In -1.02 2.08 -2.27"]}, "Bader_charges_and_volumes_in_HSE06": "Zn +0.70 e and 16.4 Å³; S -0.99 e and 29.8 Å³; the perfect host's As -0.83 e and 31.3 Å³; the perfect host's Ga +0.83 e and 17.1 Å³; the perfect host's In +0.84 e and 22.9 Å³", "elastic_dipole_eV": {"HSE06": [-1.0, -1.9, -2.2, 0.0, -0.1, 0.0], "DD-r²SCAN": [-1.2, -2.1, -2.4, 0.0, -0.1, 0.0], "r²SCAN": [-1.3, -2.2, -2.4, 0.0, -0.1, 0.0]}, "relaxation_volume_Å3": {"HSE06": -4.3, "DD-r²SCAN": -4.6, "r²SCAN": -5.0}, "slopes_of_the_formation_energy": {"meV_per_%_of_biaxial_strain": {"(0 0 1)": {"HSE06": 9, "DD-r²SCAN": 11, "r²SCAN": 12}}, "meV_per_%_of_strain_under_uniaxial_stress": {"[1 0 0]": {"HSE06": 0, "DD-r²SCAN": 1, "r²SCAN": 1}, "[0 1 0]": {"HSE06": 9, "DD-r²SCAN": 10, "r²SCAN": 10}}}}], "agreement_of_the_methods": "Each of the defect's volumes and slopes has 3 methods. Of the 3 that aren't close to zero, they agree on every sign, and their range is a median 14% of the largest size.", "series_in_HSE06": {"hydrostatic_pressure": {"volume_change_%": [-1.5, 0.0, 1.5], "pressure_GPa": [1.0, 0.0, -0.92], "band_gap_eV": [0.708, 0.608, 0.509], "charge_0": {"change_in_formation_energy_meV": [-27, 0, 24], "mean_distance_from_Zn_to_its_3_nearest_As_Å": [2.462, 2.474, 2.486], "mean_distance_from_S_to_its_1_nearest_Ga_Å": [2.441, 2.452, 2.463]}}, "biaxial_strain_on_(0 0 1)": {"strain_%": [-2.0, -1.0, 0.0, 1.0, 2.0], "stress_GPa": [-2.12, -1.02, 0.0, 0.96, 1.85], "volume_change_per_unit_strain": 1.05, "band_gap_eV": [0.675, 0.645, 0.608, 0.566, 0.484], "charge_0": {"change_in_formation_energy_meV": [-27, -11, 0, 6, 8], "mean_distance_from_Zn_to_its_3_nearest_As_Å": [2.456, 2.465, 2.474, 2.483, 2.49], "mean_distance_from_S_to_its_1_nearest_Ga_Å": [2.436, 2.444, 2.452, 2.459, 2.461]}}, "uniaxial_stress_along_[1 0 0]_unless_another_is_named": {"strain_%": [-1.0, 0.0, 1.0], "stress_GPa": [-0.99, 0.0, 0.95], "volume_change_per_unit_strain": 0.52, "band_gap_eV": [0.587, 0.608, 0.552], "charge_0": {"direction": ["[0 1 0]", null, "[1 0 0]"], "change_in_formation_energy_meV": [-10, 0, -2], "mean_distance_from_Zn_to_its_3_nearest_As_Å": [2.467, 2.474, 2.475], "mean_distance_from_S_to_its_1_nearest_Ga_Å": [2.453, 2.452, 2.459]}}}, "run_times": ["HSE06 relaxation and search for lower states of the perfect supercell, in the DFT code (256 atoms): 104 s on one H200.", "HSE06 relaxation and search for lower states, in the DFT code (256 atoms): 111 s on one H100.", "HSE06 relaxations and searches for lower states under strain of the perfect supercell, in the DFT code, 4 runs (256 atoms): 194 to 353 s each on one H200.", "HSE06 relaxations and searches for lower states under strain, in the DFT code (256 atoms): 849 s on one H100.", "DD-r²SCAN relaxation and search for lower states of the perfect supercell, in the DFT code (256 atoms): 133 s on one H200.", "DD-r²SCAN relaxation and search for lower states, in the DFT code (256 atoms): 149 s on one H100.", "r²SCAN relaxation and search for lower states of the perfect supercell, in the DFT code (256 atoms): 312 s on 32 vCPUs (AMD EPYC).", "r²SCAN relaxation and search for lower states, in the DFT code (256 atoms): 662 s on 32 vCPUs (AMD EPYC 9755)."]}